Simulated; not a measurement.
{"formula": "Ba2Ni5Sn4", "space_group": "C2/m", "property": "orbital make-up of the electronic states", "method": {"name": "r²SCAN, with Löwdin's projections of the states", "program": "our DFT code", "known_error": "In our tests on 61 crystals, our DFT code and VASP agreed within 0.05 eV on a centre and 1 point on a share nine times in ten, but another choice of orbitals often changes a share by 10 to 60% of itself, and typically moves a centre by 0.1 eV, or by 0.3 for an early metal's d and 0.7 for a metal's p."}, "notes": ["Our DFT code projects the states on free atoms' orbitals, made orthogonal by Löwdin's method, and our own script averages over energy, so counts and shares are approximate.", "A shell's centre is the mean energy of the middle 80% of its filled states, over all its element's atoms, and its marks are the means around their 10% and 90% points. Its count includes its share of the bonds, so a formally empty shell has one too.", "Energies are from the Fermi level, and states are counted down to −12 eV, or −17 for Ba 5p, Sn 5s and Sn 5p. A shell may have gaps between its marks, so its centre is a mean and needn't be a level. Weight in a distant band can pull a mark far out, and the centre too.", "Densities of states are of both spins, and are converged to about 5%, except beside narrow peaks and in dips. Those at the Fermi level are averaged over about 0.1 eV, so beside a steep edge they take in its tail.", "The rest of the states lies in shells that aren't named, such as most elements' outer s, or in no orbital, as between the atoms. Most metals' empty p shells aren't projected on, so their neighbours' counts and shares take in part of that weight.", "The empty d shell of Ba is projected on for the shares, and not for the counts.", "The d shell of Ba is wide enough to take in part of the neighbours' states, so its weight at the Fermi level can be too high.", "These states are calculated without spin–orbit coupling, which would split Ba 5p and Sn 5p."], "structure": {"cell": {"a": 13.144, "b": 4.274, "c": 9.608, "beta": 113.99}, "sites": [["Ba", "4i", 0.3235, 0, 0.35], ["Ni", "2a", 0, 0, 0], ["Ni", "4i", 0.1438, 0, 0.9004], ["Ni", "4i", 0.4799, 0, 0.819], ["Sn", "4i", 0.0429, 0, 0.3221], ["Sn", "4i", 0.3463, 0, 0.9448]], "relaxed_in": "r²SCAN", "starting_structure": "a guess, made by putting other elements into another crystal's structure, and relaxing or resizing it with learned potentials"}, "values": {"filled_shells": {"Ba 5p": {"electrons_per_atom": 6.0, "centre_eV": -13.79, "lower_mark_eV": -14.0, "upper_mark_eV": -13.4}, "Ni 3d": {"electrons_per_atom": 8.9, "centre_eV": -1.7, "lower_mark_eV": -3.0, "upper_mark_eV": -0.7}, "Sn 5s": {"electrons_per_atom": 1.6, "centre_eV": -7.52, "lower_mark_eV": -9.2, "upper_mark_eV": -3.7}, "Sn 5p": {"electrons_per_atom": 3.3, "centre_eV": -2.63, "lower_mark_eV": -5.3, "upper_mark_eV": -0.6}}, "states_at_the_fermi_level_per_eV_per_atom": 0.61, "mean_states_per_eV_per_atom_in_ranges_from_the_fermi_level": {"−1.5 to 0 eV": 1.45, "−0.3 to 0 eV": 0.76, "0 to 0.3 eV": 0.5, "0 to 1.5 eV": 0.49}, "shares_at_the_fermi_level_percent": {"Ni 3d": 50, "Sn 5p": 27, "Ba 5d": 14, "Sn 5s": 3, "the rest": 7}, "states_at_the_fermi_level_per_eV_per_atom_of_its_element": {"Ba 5d": 0.46, "Ni 3d": 0.66, "Sn 5s": 0.046, "Sn 5p": 0.45}}, "ground_state": {"method": "r²SCAN", "program": "our DFT code", "energy_above_hull_meV_per_atom": 67, "magnetic_order": "none"}, "notes_on_the_results": {"notes": ["Within 1.5 eV of the Fermi level the density of states, per eV and atom and averaged over about 0.1 eV, is highest (2.65) at −1.40 eV. It stays above half of that from −2.63 to −0.73 eV, which reaches beyond those 1.5 eV. Within 1.5 eV of the Fermi level it is lowest (0.32) at the upper end of that range."]}, "run_times": {"this_property": ["Our DFT code, r²SCAN single point with density of states, 2 runs (11 atoms, 9×9×9 k-mesh, 17×17×17 k-mesh for the density of states): 2.9 to 3.3 min each on 16 vCPUs (AMD EPYC).", "Of these, the runs added for the analysis of the shells (methods run: r²SCAN) used 53 vCPU-minutes.", "Of these, the runs added for the analysis of the Fermi level (methods run: r²SCAN) used 46 vCPU-minutes.", "A calculation may also rest on runs that weren't added for it."]}}